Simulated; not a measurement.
{"formula": "Li3WRh4", "space_group": "I4/mmm", "property": "orbital make-up of the electronic states", "method": {"name": "r²SCAN, with Löwdin's projections of the states", "program": "our DFT code", "known_error": "In our tests on 61 crystals, our DFT code and VASP agreed within 0.05 eV on a centre and 1 point on a share nine times in ten, but another choice of orbitals often changes a share by 10 to 60% of itself, and typically moves a centre by 0.1 eV, or by 0.3 for an early metal's d and 0.7 for a metal's p."}, "notes": ["Our DFT code projects the states on free atoms' orbitals, made orthogonal by Löwdin's method, and our own script averages over energy, so counts and shares are approximate.", "A shell's centre is the mean energy of the middle 80% of its filled states, over all its element's atoms, and its marks are the means around their 10% and 90% points. Its count includes its share of the bonds, so a formally empty shell has one too.", "Energies are from the Fermi level, and states are counted down to −12 eV, or −17 for W 5d. A shell may have gaps between its marks, so its centre is a mean and needn't be a level. Weight in a distant band can pull a mark far out, and the centre too.", "Densities of states are of both spins, and are converged to about 5%, except beside narrow peaks and in dips. Those at the Fermi level are averaged over about 0.1 eV, so beside a steep edge they take in its tail.", "The rest of the states lies in shells that aren't named, such as most elements' outer s, or in no orbital, as between the atoms. Most metals' empty p shells aren't projected on, so their neighbours' counts and shares take in part of that weight.", "These states are calculated without spin–orbit coupling, which would split W 5d."], "values": {"filled_shells": {"W 5d": {"electrons_per_atom": 4.7, "centre_eV": -3.69, "lower_mark_eV": -4.7, "upper_mark_eV": -1.0}, "Rh 4d": {"electrons_per_atom": 8.4, "centre_eV": -2.46, "lower_mark_eV": -4.3, "upper_mark_eV": -0.8}}, "states_at_the_fermi_level_per_eV_per_atom": 0.33, "mean_states_per_eV_per_atom_in_ranges_from_the_fermi_level": {"−1.5 to 0 eV": 0.93, "−0.3 to 0 eV": 0.45, "0 to 0.3 eV": 0.3, "0 to 1.5 eV": 0.41}, "shares_at_the_fermi_level_percent": {"Rh 4d": 62, "W 5d": 16, "the rest": 22}, "states_at_the_fermi_level_per_eV_per_atom_of_its_element": {"W 5d": 0.42, "Rh 4d": 0.41}}, "structure": {"cell": {"a": 4.2, "c": 11.591}, "sites": [["Li", "2a", 0, 0, 0], ["Li", "4e", 0, 0, 0.2462], ["W", "2b", 0, 0, 0.5], ["Rh", "8g", 0, 0.5, 0.1271]], "relaxed_in": "r²SCAN", "starting_structure": "a guess, made by putting other elements into another crystal's structure, and relaxing or resizing it with learned potentials"}, "ground_state": {"method": "r²SCAN", "program": "our DFT code", "energy_above_hull_meV_per_atom": 0, "magnetic_order": "none"}, "notes_on_the_results": {"notes": ["Within 1.5 eV of the Fermi level the density of states, per eV and atom and averaged over about 0.1 eV, is highest (1.50) at the lower end of that range. Within 1.5 eV of the Fermi level it is lowest (0.23) at +0.95 eV."]}, "run_times": {"this_property": ["Our DFT code, r²SCAN single point with density of states (8 atoms, 9×9×9 k-mesh, 17×17×17 k-mesh for the density of states): 17 s on 16 vCPUs (Intel Xeon)."]}}